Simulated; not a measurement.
{"material": "Fm-3m ThP(100) on Cmc2₁ Gd₃GaO₆(110)", "family": "metals on semiconductors and insulators", "design": {"substrate": "Gd3GaO6", "film": "ThP", "fit": 1}, "method": "One abrupt interface between two stoichiometric slabs in vacuum, at 0 K, with the film strained to the substrate. Indices are on the axes of each space group's standard setting. Each crystal was relaxed beforehand in r²SCAN+rVV10 in VASP. The learned potential PET-MAD ranked its faces and endings, and with D3 chose the arrangement, and but for magnetic metals and some other magnets set the film's thinning and inner displacements and each slab's far face, which DFT holds as they are. r²SCAN+rVV10 in our DFT code (PAW, 480 eV, dipole correction) relaxed up to 6 Å on each side of the interface, and the same atoms of each slab alone, for up to three pairs of endings. The values are those of the pair with the highest work of separation less the cost of its two cuts, which is the potential's less what the bare slabs gain in DFT. Band edges are those of the unstrained bulk crystals in HSE06, plus any spin–orbit shift from r²SCAN in VASP, lined up by the atoms' potentials in each slab's middle, and followed to the interface along any field there.", "check_against_measurements": {"summary": "The barriers were compared with published measurements on 249 pairs, whatever face was measured and with a pair's two barriers related by its measured gap, and were 0.45 eV off for electrons and 0.53 for holes (root mean square), with the largest misses on wide gaps. Their differences between two substrates under one metal beat predicting none, though for electrons only narrowly without the gaps of over 5 eV, but those between two metals on one substrate didn't: they were 0.44 eV off against 0.38, though 70% of those measured at 0.2 eV or more had the right sign. The works were compared with those of 62 pairs, mostly from liquid drops on ceramics or glass and then raised by 28% (the median by which the solid metals' calculated surface energies exceed their liquids' measured surface tensions), and were 0.76 J/m² too high on average, most of all on nitrides, SiC and diamond, and their differences were worse than predicting none (1.04 against 0.54 J/m²). The dipole is unchecked. Where two metals' barriers were calculated to differ by 0.65 eV or more, the measured difference was typically a third of that, so a ranking of metals is the calculation's, and may not hold in real contacts. The 25 electron barriers that were calculated at 0.6 eV or less, with 1.5 eV or more for holes, were 0.5 eV too low on average. About a fifth of the library was added after this comparison: most of its magnets, ordered alloys and semimetals, every crystal of over 24 atoms, and those with Pr, Nd or a noble gas. Eleven electron barriers with those metals, seven of them Cr's, were then 0.77 eV off, or 0.43 without Cr on BN, which was 2.2 eV too low. Three more were stopped unfinished.", "properties": {"electron barrier": {"bar": "missed, with an error in a change of substrate of 0.63 eV, against a bar of 0.40 and 1.31 for predicting no change", "least_change_taken_as_resolved": "0.65 eV"}, "hole barrier": {"bar": "missed, with an error in a change of substrate of 0.80 eV, against a bar of 0.40 and 1.71 for predicting no change", "least_change_taken_as_resolved": "0.8 eV"}}, "failed": {"a barrier's change between two metals on one substrate": "an error of 0.44 eV, against a bar of 0.40 and 0.38 for predicting no change", "work of separation": "an error in a change of 1.04 J/m², against a bar of 0.45 and 0.54 for predicting no change"}}, "known_limit": "Against measurements of liquid metals on crystals with a gap, this method's works of separation did worse than predicting no change. They are those of ideal, clean faces, and can be many times the measured ones, above all on diamond, SiC and nitrides. Where our DFT code holds a lanthanide's 4f shell in the core, it uses pslibrary's PAW files with an added f projector. That projector was set by agreement with VASP, so a repeat in VASP isn't wholly independent.", "warnings": ["The 4f electrons of Gd are held in the core, as for a trivalent atom, by pslibrary's PAW files with an added f projector that was set by agreement with VASP.", "Nothing tests how far the two crystals would react in time, or whether this interface could be grown. Other faces, endings or oxygen contents can give very different values."], "caution": "Some of these results are doubtful; see the notes after them.", "substrate": {"formula": "Gd3GaO6", "space_group": "Cmc2_1", "lattice_lengths_A": [8.907, 11.164, 5.448], "face": "(110)", "cells_in_the_ending": 1, "outer_planes_before_relaxing": "O, GdO at 0.4 Å, GaO at 1.2 Å, GdO at 1.9 Å", "on_the_relaxed_bare_face": "each element's outermost atom lies at a depth of 0.0 Å for O, 0.2 Å for Gd and 0.7 Å for Ga", "hse06_gap_eV": 5.33, "r2scan_rvv10_gap_without_spin_orbit_coupling_eV": 4.24, "spin_orbit_coupling_included": true, "bare_ionisation_energy_eV": 6.18, "bare_electron_affinity_eV": 0.85}, "film": {"formula": "ThP", "space_group": "Fm-3m", "lattice_lengths_A": [5.854, 5.854, 5.854], "face": "(100)", "cells_in_the_ending": 1, "outer_planes_before_relaxing": "ThP, ThP at 2.9 Å", "on_the_relaxed_bare_face": "each element's outermost atom lies at a depth of 0.0 Å for P and 0.2 Å for Th", "note": "The lattice lengths are the unstrained crystal's, and the bare levels the strained film's.", "bare_work_function_eV": 2.89}, "fit": "7 cells of ThP(100) on 3 of Gd₃GaO₆(110), with [013] along [1-12], in 116.7 Å² and 236 atoms; the film is strained by +2.4% and −5.0% in the plane and +0.5% along its normal", "values": {"electron_barrier_eV": 0.97, "hole_barrier_eV": 4.35, "work_of_separation_J_per_m2": 1.31, "shortest_distance_across_A": 2.22, "interface_dipole_eV": 1.07}, "standard_errors": {}, "definitions": {"electron_barrier_eV": "The substrate's conduction edge less the Fermi level.", "hole_barrier_eV": "The Fermi level less the substrate's valence edge.", "work_of_separation_J_per_m2": "The energy to part the interface into two relaxed slabs, with the film still strained.", "shortest_distance_across_A": "The shortest distance between an atom of the substrate and one of the film.", "interface_dipole_eV": "How far joining raises the film's levels against the substrate's, from where a common vacuum level puts them."}, "search": ["the learned potential PET-MAD, with D3's dispersion, relaxed 32 placings, and has a work of separation of 1.10 J/m² for this one", "Gd₃GaO₆ ends, before relaxing and in one cell of its face, in O, GdO at 0.4 Å, GaO at 1.2 Å, GdO at 1.9 Å", "ThP ends, before relaxing and in one cell of its face, in ThP, ThP at 2.9 Å", "the potential has no spin, and was given Y in place of Gd"], "other_endings": [], "bonding": "shortest distance across 2.22 Å (Th–O, the film's atom first); contacts within 1.17 times their covalent radii and 0.7 Å of both atoms' shortest: Th–O 6.9 per nm² at 2.22–2.70 Å, P–Gd 2.6 per nm² at 2.94–3.10 Å", "structure": {"cell_A": [[5.448, 7.141, 0.0], [-10.897, 7.141, 0.0], [0.0, 0.0, 44.8]], "symbols": "O Gd O Ga O Gd O O Gd O O Gd O O Gd O Ga O Gd O O Gd O Ga O Gd O O Gd O O Gd O O Gd O Ga O Gd O O Gd O Ga O Gd O O Gd O O Gd O O Gd O Ga O Gd O O Gd O Ga O Gd O O Gd O O Gd O O Gd O Ga O Gd O O Gd O Ga O Gd O O Gd O O Gd O O Gd O Ga O Gd O O Gd O Ga O Gd O O Gd O O Gd O O Gd O Ga O Gd O O Gd O Ga O Gd O O Gd O O Gd O O Gd O Ga O Gd O O Gd O Ga O Gd O O Gd O O Gd O O Gd O Ga O Gd O O Gd O Ga O Gd O O Gd O O Gd O O Gd O Ga O Gd O Th P Th P Th P Th P Th P Th P Th P Th P Th P Th P Th P Th P Th P Th P Th P Th P Th P Th P Th P Th P Th P Th P Th P Th P Th P Th P Th P Th P", "substrate_atoms": 180, "positions_from_the_learned_potential_A": [[-9.72, 6.86, 6.88], [-4.99, 11.96, 7.16], [-4.14, 10.0, 7.13], [-4.96, 8.42, 7.61], [-1.3, 8.54, 7.93], [-7.95, 6.75, 8.51], [-6.68, 4.8, 8.4], [-3.89, 12.14, 8.97], [-2.68, 10.18, 9.04], [-3.98, 8.25, 9.28], [-6.74, 6.88, 10.39], [-5.44, 4.86, 10.57], [-1.23, 10.1, 10.77], [-3.96, 10.36, 11.06], [-5.19, 8.51, 11.17], [-9.59, 6.47, 11.78], [-7.76, 6.65, 11.92], [-6.8, 5.17, 12.53], [-2.48, 10.32, 12.65], [-1.56, 8.0, 12.99], [-4.28, 8.67, 13.53], [-5.2, 13.48, 13.87], [-4.08, 11.5, 13.99], [-5.04, 10.01, 14.6], [-1.41, 10.22, 14.77], [-2.48, 8.18, 15.34], [-6.69, 6.31, 15.52], [-9.41, 6.58, 15.73], [-2.73, 11.8, 16.02], [-4.08, 9.75, 16.18], [-1.35, 8.5, 17.3], [-5.46, 6.45, 17.46], [-6.69, 4.53, 17.75], [-3.96, 11.94, 17.96], [-5.2, 10.07, 18.14], [-4.13, 8.03, 18.71], [-2.31, 8.24, 18.88], [-6.8, 6.75, 19.49], [-2.48, 11.91, 19.61], [-1.56, 9.58, 19.95], [-4.28, 10.26, 20.49], [-5.2, 7.93, 20.83], [-4.08, 13.08, 20.95], [-5.04, 11.61, 21.5], [-6.87, 4.64, 21.78], [-2.49, 9.75, 22.31], [-1.28, 7.84, 22.46], [-3.97, 8.16, 22.71], [-8.17, 6.28, 22.91], [-4.02, 11.37, 23.06], [-1.27, 9.94, 24.36], [-0.2, 7.88, 24.36], [-6.68, 6.19, 24.65], [-9.45, 6.39, 24.92], [-5.25, 11.59, 24.88], [-4.19, 9.7, 25.44], [-2.44, 9.68, 25.9], [-1.78, 8.01, 26.3], [-7.93, 6.43, 26.39], [-2.03, 11.34, 26.72], [1.18, 6.86, 6.88], [0.46, 4.82, 7.16], [1.3, 2.86, 7.13], [0.49, 1.28, 7.61], [-6.75, 8.54, 7.93], [2.95, 6.75, 8.51], [-6.68, 11.94, 8.4], [1.55, 5.0, 8.97], [-8.13, 10.18, 9.04], [-9.43, 8.25, 9.28], [4.15, 6.88, 10.39], [-5.44, 12.0, 10.57], [-6.68, 10.1, 10.77], [1.49, 3.22, 11.06], [0.26, 1.37, 11.17], [1.31, 6.47, 11.78], [3.14, 6.65, 11.92], [-6.8, 12.31, 12.53], [-7.93, 10.32, 12.65], [-7.0, 8.0, 12.99], [-9.73, 8.67, 13.53], [0.24, 6.34, 13.87], [1.37, 4.36, 13.99], [0.41, 2.87, 14.6], [-6.85, 10.22, 14.77], [-7.93, 8.18, 15.34], [4.21, 6.31, 15.52], [1.48, 6.58, 15.73], [2.72, 4.66, 16.02], [1.37, 2.61, 16.18], [-6.8, 8.5, 17.3], [-5.46, 13.59, 17.46], [-6.69, 11.67, 17.75], [1.48, 4.8, 17.96], [0.24, 2.93, 18.14], [-9.58, 8.03, 18.71], [-7.76, 8.24, 18.88], [4.1, 6.75, 19.49], [2.97, 4.77, 19.61], [-7.0, 9.58, 19.95], [1.17, 3.12, 20.49], [0.24, 0.79, 20.83], [1.37, 5.94, 20.95], [0.38, 4.46, 21.49], [-6.85, 11.79, 21.75], [-7.9, 9.76, 22.28], [-6.67, 7.92, 22.47], [-9.41, 8.19, 22.68], [2.7, 6.27, 22.88], [1.46, 4.21, 23.04], [-6.87, 10.02, 24.38], [-5.4, 8.09, 24.41], [4.21, 6.18, 24.5], [1.45, 6.39, 25.03], [0.34, 4.41, 24.87], [1.37, 2.69, 25.98], [-7.67, 10.05, 26.1], [-6.99, 8.43, 26.75], [3.13, 6.5, 26.36], [-6.75, 11.65, 26.71], [-4.27, 6.86, 6.88], [-4.99, 4.82, 7.16], [-4.14, 2.86, 7.13], [0.49, 8.42, 7.61], [-1.3, 1.4, 7.93], [-2.5, 6.75, 8.51], [-1.24, 4.8, 8.4], [-3.89, 5.0, 8.97], [-2.68, 3.04, 9.04], [1.46, 8.25, 9.28], [-1.29, 6.88, 10.39], [0.01, 4.86, 10.57], [-1.23, 2.96, 10.77], [-3.96, 3.22, 11.06], [0.26, 8.51, 11.17], [-4.14, 6.47, 11.78], [-2.31, 6.65, 11.92], [-1.35, 5.17, 12.53], [-2.48, 3.18, 12.65], [3.89, 8.0, 12.99], [1.17, 8.67, 13.53], [-5.2, 6.34, 13.87], [-4.08, 4.36, 13.99], [0.41, 10.01, 14.6], [-1.41, 3.08, 14.77], [2.97, 8.18, 15.34], [-1.24, 6.31, 15.52], [-3.96, 6.58, 15.73], [-2.73, 4.66, 16.02], [1.37, 9.75, 16.18], [-1.35, 1.36, 17.3], [-0.01, 6.45, 17.46], [-1.24, 4.53, 17.75], [-3.96, 4.8, 17.96], [0.24, 10.07, 18.14], [1.32, 8.03, 18.71], [3.14, 8.24, 18.88], [-1.35, 6.75, 19.49], [-2.48, 4.77, 19.61], [-1.56, 2.44, 19.95], [-4.28, 3.12, 20.49], [0.24, 7.93, 20.83], [-4.08, 5.94, 20.95], [-5.06, 4.45, 21.52], [-1.43, 4.64, 21.71], [-2.52, 2.6, 22.2], [4.17, 7.89, 22.4], [1.43, 8.17, 22.78], [-2.8, 6.21, 22.9], [-4.11, 4.15, 23.13], [-1.32, 2.9, 24.09], [-0.02, 0.89, 24.28], [-1.23, 5.92, 24.51], [-3.98, 6.31, 24.91], [-5.33, 4.5, 24.97], [-3.73, 3.59, 26.34], [-2.17, 2.82, 25.74], [-1.22, 1.27, 26.24], [-2.41, 5.92, 26.34], [-0.98, 3.99, 26.63], [3.17, 7.96, 37.71], [0.06, 2.34, 37.92], [0.06, 2.35, 34.9], [3.17, 7.96, 34.91], [3.2, 7.97, 31.97], [0.05, 2.34, 31.85], [-0.02, 2.44, 28.17], [3.19, 7.92, 28.99], [-0.72, 8.98, 37.71], [-3.83, 3.36, 37.92], [-3.84, 3.37, 34.9], [-0.72, 8.98, 34.91], [-0.71, 9.01, 32.06], [-3.82, 3.37, 31.92], [-3.84, 3.4, 29.01], [-0.65, 8.97, 29.14], [-4.61, 10.0, 37.71], [-2.28, 11.52, 37.92], [-2.28, 11.53, 34.9], [-4.61, 10.0, 34.91], [-4.61, 10.0, 32.04], [-2.28, 11.56, 31.98], [-2.17, 11.42, 29.09], [-4.57, 9.99, 29.09], [2.39, 3.88, 37.71], [-6.17, 12.55, 37.92], [-6.17, 12.55, 34.9], [2.39, 3.88, 34.91], [2.37, 3.85, 32.0], [-6.18, 12.54, 31.96], [-6.15, 12.33, 29.12], [2.25, 3.86, 29.03], [-1.5, 4.9, 37.71], [0.84, 6.42, 37.92], [0.83, 6.43, 34.9], [-1.5, 4.9, 34.91], [-1.5, 4.88, 32.03], [0.85, 6.43, 32.05], [0.79, 6.47, 29.33], [-1.57, 5.04, 29.13], [-5.39, 5.92, 37.71], [-3.05, 7.44, 37.92], [-3.06, 7.45, 34.9], [-5.39, 5.92, 34.91], [-5.39, 5.92, 31.98], [-3.05, 7.45, 32.05], [-3.05, 7.59, 29.32], [-5.32, 5.97, 28.72], [-9.28, 6.94, 37.71], [-6.95, 8.46, 37.92], [-6.95, 8.47, 34.9], [-9.28, 6.94, 34.91], [-9.31, 6.96, 31.93], [-6.96, 8.46, 31.98], [-6.92, 8.49, 29.09], [-9.32, 6.9, 28.85]], "relaxed_positions_A": [[-9.72, 6.86, 6.88], [-4.99, 11.96, 7.16], [-4.14, 10.0, 7.13], [-4.96, 8.42, 7.61], [-1.3, 8.54, 7.93], [-7.95, 6.75, 8.51], [-6.68, 4.8, 8.4], [-3.89, 12.14, 8.97], [-2.68, 10.18, 9.04], [-3.98, 8.25, 9.28], [-6.74, 6.88, 10.39], [-5.44, 4.86, 10.57], [-1.23, 10.1, 10.77], [-3.96, 10.36, 11.06], [-5.19, 8.51, 11.17], [-9.59, 6.47, 11.78], [-7.76, 6.65, 11.92], [-6.8, 5.17, 12.53], [-2.48, 10.32, 12.65], [-1.56, 8.0, 12.99], [-4.28, 8.67, 13.53], [-5.2, 13.48, 13.87], [-4.08, 11.5, 13.99], [-5.04, 10.01, 14.6], [-1.41, 10.22, 14.77], [-2.48, 8.18, 15.34], [-6.69, 6.31, 15.52], [-9.41, 6.58, 15.73], [-2.73, 11.8, 16.02], [-4.08, 9.75, 16.18], [-1.35, 8.5, 17.3], [-5.46, 6.45, 17.46], [-6.69, 4.53, 17.75], [-3.96, 11.94, 17.96], [-5.2, 10.07, 18.14], [-4.13, 8.03, 18.71], [-2.31, 8.24, 18.88], [-6.8, 6.75, 19.49], [-2.48, 11.91, 19.61], [-1.56, 9.58, 19.95], [-4.28, 10.26, 20.49], [-5.2, 7.93, 20.83], [-4.08, 13.08, 20.95], [-5.02, 11.6, 21.53], [-6.85, 4.63, 21.83], [-2.5, 9.78, 22.53], [-1.23, 7.93, 22.53], [-3.97, 8.16, 22.72], [-8.17, 6.28, 23.01], [-4.07, 11.41, 23.12], [-1.33, 9.8, 24.73], [0.06, 7.98, 24.4], [-6.69, 6.18, 24.79], [-9.41, 6.43, 24.99], [-5.25, 11.65, 25.08], [-4.18, 9.73, 25.41], [-2.57, 9.7, 26.22], [-2.61, 8.07, 27.12], [-7.97, 6.5, 26.57], [-2.23, 11.39, 26.98], [1.18, 6.86, 6.88], [0.46, 4.82, 7.16], [1.3, 2.86, 7.13], [0.49, 1.28, 7.61], [-6.75, 8.54, 7.93], [2.95, 6.75, 8.51], [-6.68, 11.94, 8.4], [1.55, 5.0, 8.97], [-8.13, 10.18, 9.04], [-9.43, 8.25, 9.28], [4.15, 6.88, 10.39], [-5.44, 12.0, 10.57], [-6.68, 10.1, 10.77], [1.49, 3.22, 11.06], [0.26, 1.37, 11.17], [1.31, 6.47, 11.78], [3.14, 6.65, 11.92], [-6.8, 12.31, 12.53], [-7.93, 10.32, 12.65], [-7.0, 8.0, 12.99], [-9.73, 8.67, 13.53], [0.24, 6.34, 13.87], [1.37, 4.36, 13.99], [0.41, 2.87, 14.6], [-6.85, 10.22, 14.77], [-7.93, 8.18, 15.34], [4.21, 6.31, 15.52], [1.48, 6.58, 15.73], [2.72, 4.66, 16.02], [1.37, 2.61, 16.18], [-6.8, 8.5, 17.3], [-5.46, 13.59, 17.46], [-6.69, 11.67, 17.75], [1.48, 4.8, 17.96], [0.24, 2.93, 18.14], [-9.58, 8.03, 18.71], [-7.76, 8.24, 18.88], [4.1, 6.75, 19.49], [2.97, 4.77, 19.61], [-7.0, 9.58, 19.95], [1.17, 3.12, 20.49], [0.24, 0.79, 20.83], [1.37, 5.94, 20.95], [0.41, 4.45, 21.54], [-6.83, 11.79, 21.73], [-7.89, 9.78, 22.36], [-6.65, 7.92, 22.53], [-9.37, 8.17, 22.68], [2.74, 6.23, 22.93], [1.42, 4.18, 23.08], [-6.91, 10.07, 24.46], [-5.4, 8.1, 24.5], [4.24, 6.22, 24.57], [1.54, 6.33, 24.9], [0.24, 4.45, 24.98], [1.35, 2.77, 26.08], [-7.71, 10.13, 26.21], [-7.05, 8.54, 26.91], [3.06, 6.61, 26.45], [-6.85, 11.72, 26.82], [-4.27, 6.86, 6.88], [-4.99, 4.82, 7.16], [-4.14, 2.86, 7.13], [0.49, 8.42, 7.61], [-1.3, 1.4, 7.93], [-2.5, 6.75, 8.51], [-1.24, 4.8, 8.4], [-3.89, 5.0, 8.97], [-2.68, 3.04, 9.04], [1.46, 8.25, 9.28], [-1.29, 6.88, 10.39], [0.01, 4.86, 10.57], [-1.23, 2.96, 10.77], [-3.96, 3.22, 11.06], [0.26, 8.51, 11.17], [-4.14, 6.47, 11.78], [-2.31, 6.65, 11.92], [-1.35, 5.17, 12.53], [-2.48, 3.18, 12.65], [3.89, 8.0, 12.99], [1.17, 8.67, 13.53], [-5.2, 6.34, 13.87], [-4.08, 4.36, 13.99], [0.41, 10.01, 14.6], [-1.41, 3.08, 14.77], [2.97, 8.18, 15.34], [-1.24, 6.31, 15.52], [-3.96, 6.58, 15.73], [-2.73, 4.66, 16.02], [1.37, 9.75, 16.18], [-1.35, 1.36, 17.3], [-0.01, 6.45, 17.46], [-1.24, 4.53, 17.75], [-3.96, 4.8, 17.96], [0.24, 10.07, 18.14], [1.32, 8.03, 18.71], [3.14, 8.24, 18.88], [-1.35, 6.75, 19.49], [-2.48, 4.77, 19.61], [-1.56, 2.44, 19.95], [-4.28, 3.12, 20.49], [0.24, 7.93, 20.83], [-4.08, 5.94, 20.95], [-5.03, 4.45, 21.57], [-1.4, 4.69, 21.73], [-2.47, 2.62, 22.28], [4.2, 7.89, 22.42], [1.48, 8.14, 22.69], [-2.75, 6.25, 23.0], [-4.14, 4.14, 23.17], [-1.2, 2.92, 24.09], [0.01, 0.95, 24.35], [-1.22, 6.16, 24.72], [-3.98, 6.33, 24.91], [-5.31, 4.48, 25.13], [-4.11, 4.31, 26.96], [-2.46, 2.53, 25.62], [-1.01, 1.21, 26.38], [-2.5, 5.89, 26.53], [-1.34, 3.84, 26.59], [3.02, 8.11, 37.97], [-0.09, 2.5, 38.18], [-0.1, 2.51, 35.16], [3.02, 8.12, 35.17], [3.04, 8.12, 32.22], [-0.11, 2.5, 32.16], [-0.16, 2.52, 28.09], [3.08, 8.09, 29.16], [-0.87, 9.13, 37.97], [-3.98, 3.52, 38.18], [-3.99, 3.53, 35.16], [-0.87, 9.14, 35.17], [-0.85, 9.16, 32.32], [-3.98, 3.55, 32.13], [-3.99, 3.62, 29.07], [-0.76, 9.16, 29.43], [-4.76, 10.15, 37.97], [-2.43, 11.68, 38.18], [-2.43, 11.69, 35.16], [-4.77, 10.16, 35.17], [-4.79, 10.18, 32.28], [-2.44, 11.69, 32.26], [-2.38, 11.6, 29.37], [-4.78, 10.15, 29.31], [2.24, 4.03, 37.97], [-6.32, 12.7, 38.18], [-6.32, 12.71, 35.16], [2.24, 4.03, 35.17], [2.21, 4.03, 32.24], [-6.34, 12.72, 32.22], [-6.34, 12.5, 29.35], [2.07, 3.99, 29.27], [-1.65, 5.05, 37.97], [0.69, 6.58, 38.18], [0.68, 6.59, 35.16], [-1.65, 5.05, 35.17], [-1.64, 5.05, 32.27], [0.68, 6.59, 32.26], [0.7, 6.63, 29.49], [-1.67, 5.2, 29.33], [-5.54, 6.07, 37.97], [-3.21, 7.6, 38.18], [-3.21, 7.61, 35.16], [-5.54, 6.08, 35.17], [-5.56, 6.1, 32.26], [-3.21, 7.62, 32.25], [-3.2, 7.79, 29.36], [-5.56, 6.18, 29.23], [-9.43, 7.09, 37.97], [-7.1, 8.62, 38.18], [-7.1, 8.63, 35.16], [-9.44, 7.1, 35.17], [-9.46, 7.11, 32.19], [-7.12, 8.62, 32.24], [-7.14, 8.64, 29.31], [-9.49, 7.02, 29.03]], "largest_force_eV_per_A": 0.035}, "notes_on_the_results": {"warnings": ["The joined cell has rearranged, moving an atom of O in Gd₃GaO₆ by 2.2 Å and an atom of Th in ThP by 1.2 Å, and another search could end elsewhere.", "The crystals have begun to react or mix, and the values include that. These atoms have lost at least half of their shortest bonds to their own crystal, and are bonded to the other: 1 O of Gd₃GaO₆ (from Ga to Th)."]}, "run_times": ["structure search with the learned potential PET-MAD and D3 (236 atoms): 529 s on 16 vCPUs (AMD EPYC).", "r²SCAN+rVV10 potentials and edges of a bulk crystal in our DFT code (20 atoms): 8 s on 16 vCPUs (AMD EPYC).", "HSE06 band edges of a bulk crystal in our DFT code (20 atoms): 67 s on 60 vCPUs (AMD EPYC).", "r²SCAN+rVV10 relaxation of a slab in our DFT code, 3 runs (180 to 236 atoms): 1,100 to 12,683 s each on 16 vCPUs (Intel Xeon).", "r²SCAN+rVV10 relaxation of a slab in our DFT code (236 atoms): 3,708 s on 60 vCPUs (Intel Xeon).", "r²SCAN+rVV10 single point of a slab in our DFT code (236 atoms): 4,056 s on 60 vCPUs (Intel Xeon).", "r²SCAN+rVV10 single point of a slab in our DFT code (180 atoms): 2,573 s on 16 vCPUs (Intel Xeon).", "r²SCAN+rVV10 relaxation of a slab in our DFT code (56 atoms): 53 s on 16 vCPUs (Intel Xeon).", "r²SCAN+rVV10 single point of a slab in our DFT code (56 atoms): 91 s on 16 vCPUs (Intel Xeon)."]}